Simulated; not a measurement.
{"property": "binding of a point defect to a dislocation", "host": "Mo", "host_structure": "bcc", "dislocation": "1/2⟨111⟩ edge dislocation", "burgers_vector": "1/2⟨111⟩, 2.71 Å long", "line": "⟨112⟩", "glide_plane": "{110}", "defect": "Sc in place of Mo", "series": ["Substitutes for Mo, and its vacancy, at the 1/2⟨111⟩ edge dislocation in Mo, by defect", "Sc in place of Mo at the dislocations of Mo, by dislocation", "Substitutional Sc at the 1/2⟨111⟩ edge dislocation in bcc elements, by host"], "definition": "The defect's energy in the perfect crystal less that at its best place found at the core, each over the same cell without it, so that a positive value means attraction. The defect is defined by the atoms added and removed, and may take any shape.", "cell": "A periodic cell of 609 atoms, 7.7 Å long along the line, has two straight dislocations of opposite sign. Each lies 24 Å from the nearest other, and the cell was strained to cancel its mean normal stresses across the line, which leaves shear stresses of up to 0.1 GPa. One dislocation takes the defect.", "method": "Plane-wave PAW DFT in our DFT code, at 0 K, with no vibrations or spin–orbit coupling. Every run has a cutoff of 330 eV (the middle of its fade, and below the program's default for many elements) and Gaussian smearing of 0.25 eV. PBEsol relaxed the structures, at its own lattice. The values in r²SCAN and RPBE are single points on those, scaled to each one's own volume. Each supercell's energy follows our DFT code's search for lower electronic states, magnetic ones included. The reference is a perfect supercell of 216 atoms with the same length along the line. Forces are under 0.02 eV/Å, with the atoms over 11 Å across the line from the defect held, on a 1×1×2 k-mesh that is shifted by a quarter step. Half-shifted meshes of 2×2×8 and 3×3×8 in the two cells, run from the same moments with no new search, change PBEsol's binding by +0.10 eV, which is added to each method's value. They also decide between places within 0.08 eV.", "search": "At the core the learned potential PET-MAD made 48 relaxations, from unlike sites and from random leaps. DFT relaxed 5 structures: the lowest of those and some sites picked for their strain or bonding. The perfect crystal was searched likewise, with 1 in DFT.", "known_errors": "This kind of calculation narrowly missed its check against measurements. r²SCAN gave 9 of 13 bindings within a factor of 1.5 (median error 18%), while H in Al, N in Fe, O in Ta and Ag in Al were 36 to 70% too weak. Differences between like cases had 13 of 16 signs right, but a median error of 53%, where 50% was allowed. That covers only the hosts Al, Fe, Ni, Cu, Ag, Ta and W. In a test with embedded-atom potentials, this cell bound a vacancy 6% more strongly in W and 2% more strongly in Fe than a cell over twice as wide. In 5 DFT repeats, a line at least half as long again changed the binding by 0.015 eV (3%) on average. In 11 random cases, a search twice as wide and from another seed changed none by over 0.03 eV (3%). On nine bindings in Al, Cu, Mo and W, eight of them in smaller cells, r²SCAN in VASP differed by 0.012 eV (2%) on average, and by at most 0.035 eV (9%). On 27 in Al, Nb and Ta it differed by 0.029 eV (4%) on average, and most for Fe, whose moments differed too: by 0.12 eV (14%) in Ta, and by 0.23 eV in Nb, where our DFT code found no binding. In 58 tests of r²SCAN, PBEsol and RPBE on small cells, these settings gave forces within 0.5% of those at 600 eV with the default cores.", "binding_energy_eV": {"PBEsol": 0.81, "r²SCAN": 0.9, "RPBE": 0.84}, "agreement": "All find attraction. They span 0.09 eV, or 11% of their mean size.", "by_place": {"about": "PBEsol's binding at each unlike place that it relaxed, on the relaxations' mesh, plus the finer meshes' change of the best place's binding. So the other rows can be 0.1 eV off.", "columns": ["x from the core's middle (Å)", "y", "the clean site's volume (% over the crystal's)", "nearest atoms", "binding (eV)"], "rows": [[0.3, 1.7, 15.5, "14 Mo at 2.77–3.36 Å", 0.81], [-0.7, 1.7, 15.0, "14 Mo at 2.77–3.36 Å", 0.79], [-4.7, -13.9, 0.0, "14 Mo at 2.75–3.15 Å", 0.0, "between the dislocations"], [-0.2, -2.9, -4.9, "14 Mo at 2.62–3.09 Å", -0.22], [-1.8, -0.5, -2.7, "10 Mo at 2.49–3.09 Å", -0.25]]}, "structures_in_PBEsol": {"about": "Of the main states. Atoms are given in Å from the guest, with z along the line, and at the core y normal to {110}. The crystal's nearest neighbours are 2.71 Å apart. A Löwdin charge depends on its basis, and suits only a comparison of the two places.", "clean_core": {"atoms_unlike_the_crystal's_by_common_neighbour_analysis_in_7.67_ang_of_line": {"other": 12}}, "at_the_core": {"ang_from_the_core's_middle": 1.7, "side": "away from the extra half-plane (stretched)", "clean_site's_Voronoi_volume_percent_over_the_crystal's": 15.5, "nearest_atoms": "14 Mo at 2.77–3.36 Å", "ang_off_its_site": 0.12, "host_atoms_that_moved_over_0.3_bonds": 0, "Lowdin_charge_e": 0.25, "moment_added_to_the_cell_muB": 0.0, "atoms": ["Sc 0.00 0.00 0.00", "Mo 1.01 2.22 -1.31", "Mo 0.36 -2.41 1.32", "Mo -1.02 2.22 1.31", "Mo -0.42 -2.41 -1.31", "Mo 1.23 0.05 2.66", "Mo -1.24 0.04 -2.66", "Mo 3.22 0.15 0.04", "Mo 1.98 2.19 1.29", "Mo -1.99 2.19 -1.29", "Mo -3.24 0.14 -0.05", "Mo 2.02 -2.24 -1.22", "Mo -2.07 -2.25 1.22", "Mo 2.22 0.11 -2.51", "Mo -2.22 0.10 2.52", "Mo 2.83 -2.15 1.32", "Mo -2.88 -2.17 -1.32"]}, "in_the_perfect_crystal": {"nearest_atoms": "14 Mo at 2.75–3.13 Å", "ang_off_its_site": 0.0, "host_atoms_that_moved_over_0.3_bonds": 0, "Lowdin_charge_e": 0.14, "moment_added_to_the_cell_muB": 0.0, "atoms": ["Sc 0.00 0.00 0.00", "Mo 0.93 0.00 2.59", "Mo -0.93 0.00 -2.59", "Mo -0.92 2.25 1.30", "Mo 0.92 -2.25 -1.30", "Mo -0.92 -2.25 1.30", "Mo 0.92 2.25 -1.30", "Mo -2.76 0.00 0.00", "Mo 2.76 0.00 0.00", "Mo -1.81 -2.21 -1.27", "Mo -1.81 2.21 -1.28", "Mo 1.81 2.21 1.28", "Mo 1.81 -2.21 1.28", "Mo -1.81 0.00 2.56", "Mo 1.81 0.00 -2.56"]}}, "run_times": ["PBEsol relaxation of the host alone in the dipole's cell, with a search for lower electronic states, in our DFT code (609 atoms): 185 s on one H200.", "a search of a defect's sites and shapes, with the learned potential PET-MAD, 2 runs (216 to 609 atoms): 86 to 161 s each on 16 vCPUs (AMD EPYC).", "PBEsol relaxation of the defect in the dipole's cell, with a search for lower electronic states, in our DFT code, 3 runs (609 atoms): 175 to 183 s each on one H100.", "PBEsol relaxation of the defect in the dipole's cell, with a search for lower electronic states, in our DFT code, 2 runs (609 atoms): 168 to 185 s each on one H200.", "PBEsol single point of the host alone in the dipole's cell, on a finer mesh, in our DFT code (609 atoms): 98 s on one H100.", "PBEsol single point of the defect in the dipole's cell, on a finer mesh, in our DFT code, 2 runs (609 atoms): 98 to 100 s each on one H100.", "r²SCAN single point of the defect in the dipole's cell, with a search for lower electronic states, in our DFT code (609 atoms): 381 s on one H100.", "r²SCAN single point of the host alone in the dipole's cell, with a search for lower electronic states, in our DFT code (609 atoms): 339 s on one H100.", "RPBE single point of the defect in the dipole's cell, with a search for lower electronic states, in our DFT code (609 atoms): 156 s on one H100.", "RPBE single point of the host alone in the dipole's cell, with a search for lower electronic states, in our DFT code (609 atoms): 151 s on one H200.", "PBEsol relaxation of the host alone in the perfect supercell, with a search for lower electronic states, in our DFT code (216 atoms): 730 s on 16 vCPUs (AMD EPYC).", "PBEsol relaxation of the defect in the perfect supercell, with a search for lower electronic states, in our DFT code (216 atoms): 1,206 s on 16 vCPUs (AMD EPYC).", "PBEsol single point of the host alone in the perfect supercell, on a finer mesh, in our DFT code (216 atoms): 25 s on one H200.", "PBEsol single point of the defect in the perfect supercell, on a finer mesh, in our DFT code (216 atoms): 33 s on one H200.", "r²SCAN single point of the defect in the perfect supercell, with a search for lower electronic states, in our DFT code (216 atoms): 2,212 s on 16 vCPUs (AMD EPYC).", "r²SCAN single point of the host alone in the perfect supercell, with a search for lower electronic states, in our DFT code (216 atoms): 1,361 s on 16 vCPUs (AMD EPYC).", "RPBE single point of the defect in the perfect supercell, with a search for lower electronic states, in our DFT code (216 atoms): 1,137 s on 16 vCPUs (AMD EPYC).", "RPBE single point of the host alone in the perfect supercell, with a search for lower electronic states, in our DFT code (216 atoms): 723 s on 16 vCPUs (AMD EPYC)."]}